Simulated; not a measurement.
{"property": "nucleation of a metal on a surface: a small cluster, flat against heaped", "metal": "Re", "atoms": 2, "substrate": "Pt(111)", "series": ["Re clusters on Pt(111), by the number of atoms", "Clusters of 2 atoms on Pt(111), by the metal", "Clusters of 2 Re atoms, by the substrate"], "slab": "The slab was cut from the bulk crystal, and its lowest 32 atoms are held. Its cell has 64 atoms.", "method": "Plane-wave PAW DFT, with a dipole correction, a 3×3 k-mesh and 0.15 eV of Gaussian smearing, from which the energies are extrapolated to none. r²SCAN+rVV10 (cutoff 570 eV) chose the structures. RPBE (420 eV) and PBEsol (420 eV) relaxed those again wherever they give a value, with no wider search. Each of these has its own lattice constant. In the DFT code each final energy had a search for lower electronic states with collinear spins, which doesn't try every magnetic order. There is no spin–orbit, zero-point or thermal term, and no vibrations were calculated. The free atom is in each method's lowest state, which needn't be the real atom's.", "search": "The learned potentials PET-MAD-S v1.6.0 and PET-OMat-S v1.0.0 (with D3) relaxed 200 random, grown and altered starts, and any that split or came within 4.3 Å of its periodic image was dropped. r²SCAN+rVV10 at 450 eV on a 2×2 k-mesh shifted off Γ began to relax 4 of their low structures, and went on with 3, of which 3 had the full settings. A potential also chose some of the relaxations' steps, but every structure here ends on DFT's own forces (at most 0.06 eV/Å, or 0.08 in the other relaxed methods).", "definitions": "A cluster is heaped if an atom sits on top of others, or stands over 1.2 Å above one and clearly further from the slab, so an upright one counts. Any other is called flat, and can be tilted, puckered or even three-dimensional. Either may be a saddle. One under which a bond of the slab has parted counts apart, as reacted. Reactions, alloying and defects weren't searched for. But for their difference, the energies are of the lower of flat and heaped, and a positive binding is a gain.", "known_errors": "This method missed our own marks against measurements. In r²SCAN+rVV10, dimers' binding on metals had a median error of 47% (0.09 eV; always guessing the measured median gives 34%), too strong in 6 of 14, with the right sign in 10 of 11 changes over 0.1 eV. Lone atoms' binding, nearly all on metals, had a median error of 26% (0.53 eV; always guessing the measured median gives 15%), too strong in 21 of 26, with the right sign in 48 of 62 changes over 0.1 eV. Whether the flat cluster of six is the lower gave the observed wetting in 50 of 59 pairs, and wrongly said 'wets' in 9 and 'does not wet' in 0, while guessing that metals alone are wetted gets 50. No nitride, silica or passivated face was among these. A search of twice the effort from another seed, on 25 random pairs of this sort, ended over 0.1 eV lower for 8 of 129 structures and as much higher for 1 (by at most 1.2 eV, or 11% of that one's binding against free atoms). It found 6 forms that the first hadn't, and missed 3. With a denser mesh (and a metal one layer thicker) or a wider sheet, the binding per atom of 12 clusters of four against free atoms moved by at most 0.09 eV (2%). Heaped less flat moved by at most 0.11 eV (10% of its mean size), but for one case whose new search missed the lowest heap, by 2.0 eV.", "doubts": ["Some of these results are doubtful; see the notes after them."], "energies_eV": {"heaped less flat, for the whole cluster (positive if flat is lower)": {"r²SCAN+rVV10": 2.35, "RPBE": 1.91, "PBEsol": 2.62}, "binding per atom, against lone adatoms": {"r²SCAN+rVV10": 0.5, "RPBE": 0.42, "PBEsol": 0.58}, "binding of the last atom, against a lone adatom": {"r²SCAN+rVV10": 0.99, "RPBE": 0.84, "PBEsol": 1.16}, "energy per atom over the bulk metal": {"r²SCAN+rVV10": 2.25, "RPBE": 2.1, "PBEsol": 2.42}, "binding per atom, against free atoms": {"r²SCAN+rVV10": 5.71, "RPBE": 4.94, "PBEsol": 6.37}}, "agreement_on_the_sign": {"heaped less flat, for the whole cluster (positive if flat is lower)": "all 3 methods agree", "binding per atom, against lone adatoms": "all 3 methods agree"}, "structures_in_r²SCAN+rVV10": {"surface_cell_ang": [[11.1, 0.0], [5.55, 9.62]], "flat": {"shape": "a line", "raised_atoms": 0, "distances_between_neighbours_ang": [2.25], "each_atom's_nearest_in_the_slab_ang": ["Pt 2.42, Pt 2.53, Pt 2.62", "Pt 2.42, Pt 2.53, Pt 2.63"], "heights_over_the_clean_slab's_highest_atom_but_H_ang": [1.85, 1.85], "largest_move_of_a_slab_atom_but_H_ang": 0.31, "bader_charge_e": 1.0, "atoms'_Hirshfeld_moments_muB": [-1.2, 1.2], "moment_of_the_cell_muB": 0.0, "work_function_eV": 4.97, "binding_within_the_cluster_lifted_off_and_frozen_eV": 2.71, "binding_of_that_frozen_cluster_to_the_slab_eV": 8.7, "distance_to_its_periodic_image_ang": 8.9, "atoms_from_its_middle_ang": ["Re -0.56 -0.98 0.00", "Re 0.56 0.98 0.00"], "nearest_slab_atoms_ang": ["Pt 0.73 -2.01 -1.76", "Pt 2.10 0.37 -1.76", "Pt -1.08 0.63 -1.89", "Pt -2.30 -1.94 -1.72", "Pt 0.53 2.96 -1.72"]}, "heaped": {"shape": "a line", "raised_atoms": 1, "distances_between_neighbours_ang": [2.21], "each_atom's_nearest_in_the_slab_ang": ["Pt 4.16", "Pt 2.42, Pt 2.42, Pt 2.43"], "heights_over_the_clean_slab's_highest_atom_but_H_ang": [3.83, 1.63], "largest_move_of_a_slab_atom_but_H_ang": 0.22, "bader_charge_e": 0.81, "atoms'_Hirshfeld_moments_muB": [3.1, -0.9], "moment_of_the_cell_muB": 3.3, "work_function_eV": 4.46, "binding_within_the_cluster_lifted_off_and_frozen_eV": 2.83, "binding_of_that_frozen_cluster_to_the_slab_eV": 6.23, "distance_to_its_periodic_image_ang": 11.1, "atoms_from_its_middle_ang": ["Re -0.09 0.00 1.10", "Re 0.09 0.00 -1.10"], "nearest_slab_atoms_ang": ["Pt -1.47 0.91 -2.71", "Pt 0.11 -1.82 -2.71", "Pt 1.68 0.90 -2.70"]}}, "lone_adatom": {"binding_against_the_free_atom_eV": {"r²SCAN+rVV10": 5.21, "RPBE": 4.52, "PBEsol": 5.79}, "in_r²SCAN+rVV10": {"each_atom's_nearest_in_the_slab_ang": ["Pt 2.32, Pt 2.32, Pt 2.32"], "heights_over_the_clean_slab's_highest_atom_but_H_ang": [1.5], "largest_move_of_a_slab_atom_but_H_ang": 0.32, "bader_charge_e": 0.74, "atoms'_Hirshfeld_moments_muB": [1.1], "moment_of_the_cell_muB": -1.6, "work_function_eV": 5.28}}, "free_atom's_unpaired_electrons": {"r²SCAN+rVV10": 5.0, "RPBE": 5.0, "PBEsol": 5.0}, "bulk_metal_cohesive_energy_eV": {"r²SCAN+rVV10": 7.96, "RPBE": 7.04, "PBEsol": 8.79}, "clean_slab_in_r²SCAN+rVV10": {"work_function_eV": 5.83}, "notes_on_the_results": {"doubts": ["The program questioned the state or energy of the flat cluster in r²SCAN+rVV10 (unconfirmed_state) and the clean slab in r²SCAN+rVV10 (unconfirmed_nonmagnetic_state)."]}, "run_times": ["search for a cluster's structures on the learned potential PET-MAD-S v1.6.0, 2 runs (65 to 66 atoms): 141 to 228 s each on 8 vCPUs (Intel Xeon).", "search for a cluster's structures on the learned potential PET-OMat-S v1.0.0, 2 runs (65 to 66 atoms): 60 to 209 s each on 8 vCPUs (AMD EPYC).", "r²SCAN+rVV10 points of a first look at a cluster (first steps chosen on PET-MAD-S v1.6.0, corrected to them), in the DFT code, 5 runs (65 to 66 atoms): 22 to 31 s each on one H100.", "r²SCAN+rVV10 points of a first look at a cluster (first steps chosen on PET-OMat-S v1.0.0, corrected to them), in the DFT code, 3 runs (65 to 66 atoms): 20 to 29 s each on one H100.", "r²SCAN+rVV10 points that relax a cluster, with the search for lower states (first steps chosen on PET-MAD-S v1.6.0, corrected to them), in the DFT code, 4 runs (65 to 66 atoms): 72 to 217 s each on one H100.", "RPBE points that relax a cluster, with the search for lower states (first steps chosen on PET-MAD-S v1.6.0, corrected to them), in the DFT code, 3 runs (65 to 66 atoms): 32 to 39 s each on one H100.", "PBEsol points that relax a cluster, with the search for lower states (first steps chosen on PET-MAD-S v1.6.0, corrected to them), in the DFT code, 3 runs (65 to 66 atoms): 33 to 39 s each on one H100.", "r²SCAN+rVV10 single points of a cluster lifted off its slab, with the search for lower states, in the DFT code, 2 runs (2 atoms): 14 to 17 s each on one H100.", "r²SCAN+rVV10 relaxation of a bulk metal in the DFT code, 2 runs (1 to 2 atoms): 10 to 18 s each on 8 vCPUs (AMD EPYC).", "r²SCAN+rVV10 relaxation of a clean slab (64 atoms): 1,305 s on 16 vCPUs (AMD EPYC).", "test of whether clusters break a slab's bonds, on the learned potential PET-MAD-S v1.6.0 (68 atoms): 152 s on 4 vCPUs (AMD EPYC).", "test of whether clusters break a slab's bonds, on the learned potential PET-OMat-S v1.0.0 (68 atoms): 66 s on 4 vCPUs (AMD EPYC).", "r²SCAN+rVV10 points that relax a cluster (first steps chosen on PET-MAD-S v1.6.0, corrected to them), in the DFT code (65 atoms): 23 s on one H100.", "RPBE relaxation of a bulk metal in the DFT code, 2 runs (1 to 2 atoms): 8 s each on 8 vCPUs (AMD EPYC).", "RPBE relaxation of a clean slab, 2 runs (64 atoms): 14 to 230 s each on 16 vCPUs (AMD EPYC).", "PBEsol relaxation of a bulk metal in the DFT code, 2 runs (1 to 2 atoms): 7 to 9 s each on 8 vCPUs (AMD EPYC).", "PBEsol relaxation of a clean slab, 2 runs (64 atoms): 18 to 236 s each on 16 vCPUs (AMD EPYC).", "r²SCAN+rVV10 single point of a clean slab, with the search for lower states, in the DFT code (64 atoms): 1,321 s on 16 vCPUs (AMD EPYC).", "r²SCAN+rVV10 states of a free atom in the DFT code (1 atoms): 43 s on 8 vCPUs (AMD EPYC).", "RPBE single point of a clean slab, with the search for lower states, in the DFT code (64 atoms): 271 s on 16 vCPUs (AMD EPYC).", "RPBE states of a free atom in the DFT code (1 atoms): 10 s on 8 vCPUs (AMD EPYC).", "PBEsol single point of a clean slab, with the search for lower states, in the DFT code (64 atoms): 246 s on 16 vCPUs (AMD EPYC).", "PBEsol states of a free atom in the DFT code (1 atoms): 11 s on 8 vCPUs (AMD EPYC)."]}